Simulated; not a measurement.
{"property": "local vibrational modes of a defect", "host": "hafnon, HfSiO₄", "formula": "HfSiO4", "defect": "Ti on a site of Hf paired with an interstitial H", "symbol": "Ti_Hf–H_i", "charge": "0", "space_group_of_the_host": "I4_1/amd", "series": ["Local modes of an interstitial H paired with another defect, in hafnon, HfSiO₄", "Local modes of Ti_Hf–H_i in hafnon, HfSiO₄, by charge", "Local modes of Ti_Hf–H_i(0) across hosts"], "method": "Every value is calculated by DFT, and not measured, in the plane-wave PAW program VASP 6.6.1, and is in the meta-GGA r²SCAN unless it's under another method's name. The cell has 96 sites, on the lattice of r²SCAN in our DFT code, with one mean-value k-point, a cutoff of 500 eV and the PAW files H_GW, Hf_sv_GW, O_GW_new, Si and Ti_sv_GW. Each run began with a rough one in PBEsol. The form and spin that it starts from were the lowest at this charge in HSE06, in a search of many sites, shapes and spins in our DFT code, on an earlier build, in which this charge is stable for some Fermi levels. That leaves out states whose carrier spreads into the host's bands. Such a search misses a lower form in about 4% of cases. r²SCAN relaxed that start, and moved the light atom (H#1) by ±0.02 Å along three axes. The other force constants began as the perfect supercell's in r²SCAN, with guessed springs for new bonds. Those that a local mode needs were then calculated, by further moves along it, until at least 95% of it lay along calculated moves. That analysis is by our own code. To compare methods, the screened hybrid HSE06 and the GGAs PBEsol and RPBE were each set to relax the defect in that cell, and to move it there along the highest of those modes, up to three (only the highest of a degenerate set), allowing for a small change in their shape. All keep that one lattice. Each method's own would change its values. A stretch's anharmonic levels solve Schrödinger's equation on r²SCAN's curve along that mode alone. That leaves out its coupling to bends, rotation and the neighbours' own motion, which matters most for H between two atoms or in a strong hydrogen bond. There is no dispersion term, spin–orbit coupling, temperature or zero-point expansion of the lattice.", "lab_check": "For modes of H, r²SCAN passed a check against 43 measured lines, mostly stretches, in Si, Ge, III–V and II–VI compounds and oxides. Taking the anharmonic fundamental where one is given, it was 3.3% off on average and 12% at worst, and its changes between defects in one host were 15% off, with the right sign in all 61 that were over 3%. Ten of those stretches have only a harmonic value, which was 5% too high on average. With the same anharmonic shifts, HSE06 was about 4% off (mostly too high), PBEsol 6% (mostly too low) and RPBE 3%. Over both H and heavier atoms, 45 isotope shifts were 4.6% off. Most of the measured lines were read in abstracts, reviews and tables, and no mode in a gap of the host's bands was among them.", "known_error": "In 95 defects in oxides, nitrides and other crystals with wide gaps, a cell of about twice this size changed local modes by 0.5% on average and 2.6% at most, but for one that relaxed otherwise. A 2×2×2 k-mesh changed those of about 120 defects by 0.2% on average and 3% at most. Harder PAW files at 950 eV changed 115 defects' modes by 0.5% on average and 7% at most. Moving every atom changed three defects' by at most 0.2%. A mode near a band's edge can count as local in one cell and not in another, and one can be missed if it's weakly localised, above all in a gap, or if it lies mostly on a displaced neighbour. Under 1,000 cm⁻¹ HSE06's values, which come from its forces, are now and then rough. ", "definitions": "A local mode here lies outside the perfect crystal's phonon bands (over 1% above their top, or in a gap and 2.5% clear of them), and has at least 30% of its kinetic energy on the light atoms and their neighbours. The defect's other atoms may have modes of their own, which are given apart, and only where they were calculated and lie over 2% above the bands. The point group is that of the atoms within about 3 Å of the defect, to 0.05 Å. Modes that it makes degenerate are given as one, at their mean, since the cell's shape and its k-points can split them, and can lower the point group too. Wavenumbers are harmonic unless they're called anharmonic, and are for each element's commonest isotope. Whether a mode shows in infrared absorption or Raman scattering isn't calculated. A light atom's force constants and own wavenumbers are with every other atom held, along its three principal axes, and aren't lines of a spectrum. Its quartiles are those of the wavenumbers among which its kinetic energy along that axis is shared once all atoms move. Inside the host's bands these are rough, since they rest mostly on the perfect crystal's force constants, and are no sharp lines. A small v is a vacancy.", "notes": ["In the run with a net spin of 3 μB the energy stopped changing before the density was self-consistent, so that energy is rough."], "structure_in_r²SCAN": {"shape": "One Ti lies on an 8-fold site of Hf, with 8 O at 2.03 to 2.32 Å and 1 H at 2.40 Å. One H lies between the sites, with 1 O at 0.99 Å. Those two atoms are 2.40 Å apart.", "point_group": "C1", "atoms_Å": {"H#1": "0.000 0.000 0.000", "O#2": "0.210 -0.962 -0.038", "Ti#3": "-1.976 -1.246 -0.567", "O#4": "0.236 1.976 0.507", "Si#5": "1.538 -1.194 0.989"}, "largest_force_left_eV/Å": 0.008}, "electrons_in_r²SCAN": {"net_spin_μB": 1, "moments_in_the_atoms'_spheres_μB": {"Ti#3": 0.85}, "least_gap_within_one_spin_at_the_k_point_eV": 1.29, "energies_of_other_net_spins_above_it_unrelaxed_eV": {"3 μB": 5.33}}, "top_of_the_host's_phonon_bands_in_r²SCAN": "1117 cm⁻¹, from the force constants of a perfect cell of 180 sites. Those lack the long-range field of the longest longitudinal optical waves, which may lie higher, or in a gap. Without that field a gap among the optical bands can also close, and a mode in it then isn't listed.", "local_modes": [{"r²SCAN_wavenumber_cm⁻¹": 3400, "degeneracy": 1, "lies": "204% above the host's phonon bands", "motion": "It mainly stretches O#2–H#1.", "shares_of_its_kinetic_energy": {"H#1": 0.94, "O#2": 0.06}, "moves_for_a_longest_of_1": {"H#1": "-0.23 0.97 0.02", "O#2": "0.01 -0.06 0.00"}, "changes_of_bonds_with_those_moves": {"H#1–O#2": 1.06}, "direction_of_H#1's_move": "89° from the c axis", "isotopes_in_r²SCAN": [{"change": "D in place of H at H#1", "wavenumber_cm⁻¹": 2474, "shift_cm⁻¹": -926.0, "ratio_of_H's_to_D's": 1.374}, {"change": "¹⁸O in place of ¹⁶O at O#2", "wavenumber_cm⁻¹": 3389, "shift_cm⁻¹": -10.8}], "anharmonic_in_r²SCAN": {"fundamental_cm⁻¹": 3173, "change_from_the_harmonic_%": -6.7, "first_overtone_cm⁻¹": 6099, "fundamental_with_D_cm⁻¹": 2356, "ratio_of_H's_to_D's": 1.347, "change_in_O#2–H#1_in_Å_and_energy_in_eV": ["-0.260 2.851", "-0.130 0.479", "0.000 0.000", "0.130 0.248", "0.260 0.729", "0.390 1.208", "0.520 1.589"], "notes": ["Of the terms that are left out, the neighbours' giving way to its mean pull would by itself lower it by roughly 2%."]}, "by_method_cm⁻¹": {"r²SCAN": 3400, "HSE06": 3469, "PBEsol": 3155, "RPBE": 3286}, "methods'_range_as_%_of_their_mean": 9.5}, {"r²SCAN_wavenumber_cm⁻¹": 798, "degeneracy": 1, "lies": "in the gap between the host's phonon bands, from 681 to 877 cm⁻¹", "shares_of_its_kinetic_energy": {"O#2": 0.51, "Si#5": 0.23, "H#1": 0.16}, "moves_for_a_longest_of_1": {"H#1": "0.70 0.06 -0.72", "O#2": "0.35 -0.06 0.29", "Si#5": "-0.20 0.00 -0.11"}, "isotopes_in_r²SCAN": [{"change": "D in place of H at H#1", "no_value": "It then mixes with other modes, or no longer counts as local."}, {"change": "¹⁸O in place of ¹⁶O at O#2", "wavenumber_cm⁻¹": 776, "shift_cm⁻¹": -21.8}], "by_method_cm⁻¹": {"r²SCAN": 798, "HSE06": 797, "PBEsol": 785, "RPBE": 791}, "methods'_range_as_%_of_their_mean": 1.6}, {"r²SCAN_wavenumber_cm⁻¹": 741, "degeneracy": 1, "lies": "in the gap between the host's phonon bands, from 681 to 877 cm⁻¹", "motion": "H#1 moves across its bond to O#2: a bend, or wag.", "shares_of_its_kinetic_energy": {"H#1": 0.63, "O#2": 0.15, "Si#5": 0.08}, "moves_for_a_longest_of_1": {"H#1": "-0.45 -0.18 0.87", "O#2": "0.12 -0.03 -0.02", "Si#5": "-0.06 0.02 -0.02"}, "direction_of_H#1's_move": "29° from the c axis", "isotopes_in_r²SCAN": [{"change": "D in place of H at H#1", "no_value": "It then mixes with other modes, or no longer counts as local."}], "by_method_cm⁻¹": {"r²SCAN": 741, "HSE06": 746, "PBEsol": 740, "RPBE": 737}, "methods'_range_as_%_of_their_mean": 1.2}], "light_atoms_in_r²SCAN": [{"atom": "H#1", "neighbours_Å": {"O#2": 0.985}, "nearest_N_O_or_F_that_it_faces": "O#4, at 2.05 Å from it and 2.99 Å from O#2, with an angle of 158° at the H", "principal_axes": [{"axis": "-0.23 0.97 0.02", "force_constant_eV/Å²": 40.4, "own_wavenumber_cm⁻¹": 3302, "quartiles_cm⁻¹": [3400, 3400, 3400]}, {"axis": "0.87 0.20 0.46", "force_constant_eV/Å²": 4.23, "own_wavenumber_cm⁻¹": 1068, "quartiles_cm⁻¹": [1090, 1130, 1130]}, {"axis": "-0.44 -0.13 0.89", "force_constant_eV/Å²": 1.9, "own_wavenumber_cm⁻¹": 715, "quartiles_cm⁻¹": [740, 740, 740]}], "harmonic_zero_point_energy_saved_by_D_meV": 90}], "bonds_by_method_Å": {"H#1–O#2": {"r²SCAN": 0.985, "HSE06": 0.981, "PBEsol": 1.006, "RPBE": 0.993}, "H#1···O#4": {"r²SCAN": 2.054, "HSE06": 2.055, "PBEsol": 1.975, "RPBE": 1.993}}, "host_crystal": {"primitive_cell_Å": ["3.2906 3.2906 2.9854", "-3.2906 -3.2906 2.9854", "3.2906 -3.2906 -2.9854"], "supercell_matrices": {"96 sites": [[-2, 0, 0], [0, 0, -2], [-2, -2, -2]]}}, "run_times": ["r²SCAN relaxation, force constants and local modes, in VASP, in the small cell (97 atoms): 8,936 s on 16 vCPUs (AMD EPYC).", "HSE06 relaxation and displacements, in VASP, in the small cell (97 atoms): 20,648 s on 32 vCPUs (AMD EPYC).", "PBEsol relaxation and displacements, in VASP, in the small cell (97 atoms): 1,481 s on 16 vCPUs (AMD EPYC).", "RPBE relaxation and displacements, in VASP, in the small cell (97 atoms): 1,721 s on 16 vCPUs (AMD EPYC).", "r²SCAN single point at another spin, in VASP, in the small cell (97 atoms): 761 s on 16 vCPUs (AMD EPYC)."]}